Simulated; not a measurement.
{"formula": "Cs3TiOF5", "space_group": "I4mm", "property": "effective masses", "method": {"name": "r²SCAN without spin–orbit coupling or phonons, as the bare bands' conductivity masses, averaged over each edge's carriers at 300 K", "program": "The DFT code and BoltzTraP2 26.3.1"}, "notes": ["A carrier's mass is the harmonic mean over directions.", "The distance to the next band is the least at one k-point, among the states within 0.1 eV of the edge.", "A density-of-states mass gives the effective density of states at 300 K, and can lie under the conductivity mass where a band isn't parabolic.", "Values are capped at 50 mₑ. A heavier mass is only rough, and the interpolation's noise can make it far too light.", "Coordinates of k are in the reciprocal axes of the conventional cell.", "The remaining notes are on the crystal's structure and ground state.", "In a wide-gap oxide of Ti, V, Nb, Ta, Mo or W, the gap in r²SCAN is typically 0 to 15% below the measured edge of absorption, by our tests."], "caution": "Some of these results are doubtful; see the notes after them.", "structure": {"cell": {"a": 6.687, "c": 9.525}, "sites": [["Cs", "2a", 0, 0, 0], ["Cs", "4b", 0, 0.5, 0.2444], ["Ti", "2a", 0, 0, 0.4866], ["O", "2a", 0, 0, 0.3078], ["F", "2a", 0, 0, 0.7076], ["F", "8c", 0.2033, 0.2033, 0.511]], "relaxed_in": "r²SCAN", "starting_structure": "a guess, made by putting other elements into another crystal's structure, and relaxing or resizing it with learned potentials"}, "values": {"electron_mass_mₑ": 14, "electron_masses_by_direction_mₑ": {"in the ab plane": 10, "along c": "over 50"}, "electron_density_of_states_mass_mₑ": 9.9, "effective_density_of_conduction_states_at_300_K_per_cm3": 7.8e+20, "conduction_bottom_at": "zone-boundary point k = (0, 0, 1)", "distance_to_the_next_conduction_band_eV": 0.66, "hole_mass_mₑ": 3.8, "hole_masses_by_direction_mₑ": {"in the ab plane": 16, "along c": 1.5}, "hole_density_of_states_mass_mₑ": 17, "effective_density_of_valence_states_at_300_K_per_cm3": 1.7e+21, "valence_top_at": "near k = (0.72, 0.28, 0)", "distance_to_the_next_valence_band_eV": 0.0}, "ground_state": {"method": "r²SCAN", "program": "dft", "energy_above_hull_meV_per_atom": 0, "magnetic_order": "none"}, "notes_on_the_results": {"notes": ["Electrons, whose edge lies at the zone-boundary point k = (0, 0, 1): 10.0 mₑ in the ab plane and 94 along c, with a harmonic mean of 14.3. Their density-of-states mass, with all bands and valleys, is 9.85 mₑ. At the edge's own wavevector, the next band lies 1.00 eV higher. Among the states within 0.1 eV of the edge, that vertical distance falls to about 0.66 eV.", "HSE06 puts the valence top at zone-boundary point k = (0, 0, 1), so the holes' masses may differ from these."], "on_the_method": {"known_error": "We have no test on bands as narrow as its electrons' and holes', whose masses depend strongly on the functional, and whose real carriers often hop as small polarons."}}, "run_times": {"this_property": ["r²SCAN single point with band energies, 3 runs (10 atoms, 75 k-points): from 8 s (bands at 1 k-point) to 25 s (bands at 101 k-points) on 4 vCPUs (Intel Xeon), summing to 50 s.", "r²SCAN single point with band energies, 4 runs (10 atoms, 75 k-points): from 16 s (bands at 173 k-points) to 29 s (bands at 320 k-points) on 16 vCPUs (Intel Xeon), summing to 84 s.", "BoltzTraP2, band interpolation and Boltzmann transport (10 atoms, 4 bands, 514 irreducible k-points): 11 s on 4 vCPUs (Intel Xeon).", "Together these used 26 vCPU-minutes."]}}